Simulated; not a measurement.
{"reaction": "RuOF4 + HN(CH3)2 → RuO(N(CH3)2)F3 + HF", "what": "Protolysis in the gas: the N(CH3)2 of HN(CH3)2 takes the place of F on Ru, and that leaves with its H.", "about": "One reaction of two uncharged molecules in the gas. The first is a precursor for atomic layer or chemical vapour deposition, a fragment of one or the product of its earlier exchanges, and the other a co-reactant, etchant, by-product or radical that it may meet. Such reactions run where doses overlap, and are only analogues of those on a surface. The reaction was listed by rule, so the same pair may react faster in another way, and its molecules may never have been made. Each is taken as a monomer, though some, such as BH3 and many of Al's, dimerise. Formulas show which atoms are joined, and no multiple bonds.", "method": {"program": "PySCF 2.15.1, in Gaussian basis sets with density fitting. Elements beyond Kr have scalar-relativistic core potentials, and lighter ones no relativity.", "search": "The learned potential OrbMol-v2 searched each molecule's shapes, conformers and spins. It sought the path from random guesses with the bonds half made, and by drawing the free molecules together, and followed each saddle down on both sides. Isomers of one complex are taken to interconvert freely.", "structures": "The lowest few forms of each molecule and the lowest path's saddles were relaxed in ωB97X-D3(BJ), in def2-TZVP with def2-SVP on C and H. So were that path's intermediates, and the reactants' complex and the deepest one where the potential binds them by over 34 kJ/mol, in one whole spin. That functional also gave the harmonic vibrations (by finite differences), the dipoles, the Mayer bond orders and the Hirshfeld charges, whose free atoms are spherical, spin-restricted Hartree–Fock ones.", "energies": "Single points on those structures in def2-TZVPD, with no counterpoise correction. ωB97M-V is the main method, and each molecule has the spin that is lowest in it. Open shells are unrestricted, and so is a singlet saddle, pair's complex or molecule with a partly filled d shell, where ωB97X-D3(BJ) finds that lower. Those states were tested for stability only in that functional, from which the others start. The d⁰ molecules of Cr, Ru and Os were tested too, unless a doubt says otherwise, but are taken as open shells only where all four functionals prefer that by 8 kJ/mol or more, since exact exchange favours it. Other singlet molecules are restricted and untested. r²SCAN has no exact exchange, and usually puts barriers too low. Spin–orbit coupling is left out, but for the levels of free O, OH and halogen atoms, which are from separate first-order PBE0 runs in our DFT code.", "CCSD(T)": "On restricted Hartree–Fock orbitals with a frozen core, in def2-TZVPP, plus MP2's change on going to def2-QZVPP. It isn't extrapolated to a complete basis. Transition metals' outer s and p shells, and the d shells of Ga to Br and In to I, are correlated in these valence bases with no counterpoise correction, which overbinds their saddles and complexes (by up to 26 kJ/mol, or 39%, in a few tests in MP2).", "thermal_terms": "Ideal gases at 1 bar, of rigid rotors with unscaled harmonic vibrations, each in one conformer. The entropy of modes under about 100 cm⁻¹ is damped by Grimme's formula. All the methods share these terms.", "rates": "Transition-state theory from the free reactants over each saddle, with Eckart's tunnelling. That is in series with their meeting, as hard spheres 5 Å across, and with the products' parting, by detailed balance with such a meeting (or for a single product, with its falling apart at kT/h). They're forward rates, in the limit of high pressure, with any complex in a steady state. An error of 10 kJ/mol changes one eightfold at 300 °C. The shared entropies' error can be tenfold too, and isn't in the spread."}, "known_errors": ["Against measurements on small molecules, ωB97M-V missed three of our five marks. Its reaction enthalpies are off by 7 kJ/mol on average (8%) in 27 cases with no transition metal, which passed, and by 20 (24%) in 14 with one, which missed. Its 16 rates of abstraction are off threefold on average, which passed. Its 12 other rates are off twentyfold, and their changes between like cases by 106%, which missed. The worst are its only two of transition metals: Ti(NMe2)4 with NH3 is ten million times too slow, for no known reason, and Fe(CO)4 with H2, which changes spin, 20,000 times too fast. Its 20 activation energies are off by 7 kJ/mol (42%), which missed. In that order CCSD(T), which lacks that Ti case, is off by 6%, 16%, elevenfold, eightfold and 21%. Four more cases have no calculated rate. Nearly all the rates are of silanes and germanes, and none is of Mo, W, Ru, Rh or Ir, nor of an exchange between centres, a silylation, an addition to an oxo or a transfer of O.", "In 47 random cases with a rate, most of them small, a separate search from other random starts gave one over ten times higher in 1 (2%), by 300,000 times, and over ten times lower in 2.", "DFT refines only the potential's lowest saddle for a stage, unless that fails. "], "molecules": {"RuOF4": {"spin": "singlet", "other_spins_over_it_kJ_mol": {"triplet": {"ωB97M-V": 39.7, "PW6B95-D3(BJ)": 29.9, "PBE0-D3(BJ)": 22.1, "r²SCAN-D4": 12.0}}, "reacting_bonds": ["Ru–F 1.83 Å, order 0.83"], "charges_e": ["Ru +1.00"], "dipole_D": 2.36, "symmetry_number": 4}, "HN(CH3)2": {"spin": "singlet", "reacting_bonds": ["H–N 1.01 Å, order 0.98"], "dipole_D": 1.07, "symmetry_number": 1}, "RuO(N(CH3)2)F3": {"spin": "singlet", "other_spins_over_it_kJ_mol": {"triplet": {"ωB97M-V": 26.8, "PW6B95-D3(BJ)": 33.6, "PBE0-D3(BJ)": 32.0, "r²SCAN-D4": 44.9}}, "reacting_bonds": ["Ru–N 1.82 Å, order 1.20"], "charges_e": ["Ru +0.90"], "dipole_D": 5.26, "symmetry_number": 1}, "HF": {"spin": "singlet", "reacting_bonds": ["H–F 0.93 Å, order 0.97"], "dipole_D": 1.9, "symmetry_number": 1}}, "reaction_enthalpy_at_298_K_kJ_mol": {"ωB97M-V": -101.6, "PW6B95-D3(BJ)": -112.3, "PBE0-D3(BJ)": -111.8, "r²SCAN-D4": -104.4, "CCSD(T)": -130.9, "range": "29.3 kJ/mol, 26% of their mean size", "signs": "agree"}, "of_which_zero_point_kJ_mol": -7.7, "reaction_entropy_at_298_K_J_mol_K": -16.1, "ωB97M-V_reaction_free_energy_at_1_bar_kJ_mol": {"100 °C": -95.1, "200 °C": -93.1, "300 °C": -91.2, "400 °C": -89.4}, "paths": [{"whole_spin": "singlet", "tries": 128, "path": "The lowest found. A lower one may exist.", "stages": [{"saddle_between": "the reactants' complex and the products' complex, by descents on the potential, whose saddle is like this one", "imaginary_mode_cm-1": "629i", "enthalpy_over_the_free_reactants_at_298_K_kJ_mol": {"ωB97M-V": -61.7, "PW6B95-D3(BJ)": -58.9, "PBE0-D3(BJ)": -64.7, "r²SCAN-D4": -74.6, "CCSD(T)": -78.1, "range": "19.2 kJ/mol, 28% of their mean size", "signs": "agree"}, "of_which_zero_point_kJ_mol": -5.3, "entropy_at_298_K_J_mol_K": -178.0, "parting": ["Ru–F 2.27 Å, order 0.38", "H–N 1.32 Å, order 0.37"], "forming": ["Ru–N 2.01 Å, order 0.82", "H–F 1.11 Å, order 0.58"], "charge_on_the_first_reactants_atoms_e": -0.2, "structure_Å": "Ru 0.00 0.00 0.00; F 0.20 1.75 0.53; F -1.69 0.56 -0.55; F 0.51 0.98 -1.97; F 1.86 -0.03 0.08; O -0.38 -1.04 1.14; C 1.15 -2.23 -1.53; H 0.95 -3.00 -0.76; H 1.22 -2.72 -2.51; H 2.11 -1.74 -1.30; N 0.07 -1.24 -1.58; H 0.37 -0.10 -2.17; C -1.22 -1.83 -1.95; H -1.98 -1.06 -2.04; H -1.10 -2.33 -2.93; H -1.54 -2.58 -1.21"}], "lowest_complexes_found": [{"what": "the products' complex", "enthalpy_over_the_free_reactants_at_298_K_kJ_mol": {"ωB97M-V": -132.8, "PW6B95-D3(BJ)": -141.7, "PBE0-D3(BJ)": -143.1, "r²SCAN-D4": -137.9, "range": "10.3 kJ/mol, 7% of their mean size", "signs": "agree"}, "entropy_at_298_K_J_mol_K": -136.6, "parting": ["Ru–F 3.73 Å, order 0.00", "H–N 3.12 Å, order 0.00"], "forming": ["Ru–N 1.81 Å, order 1.25", "H–F 0.94 Å, order 0.92"], "other_bonds_between_the_two": ["O–N 2.79 Å, order 0.18"], "charge_on_the_first_reactants_atoms_e": -0.29}, {"what": "the reactants' complex", "enthalpy_over_the_free_reactants_at_298_K_kJ_mol": {"ωB97M-V": -122.9, "PW6B95-D3(BJ)": -121.5, "PBE0-D3(BJ)": -120.3, "r²SCAN-D4": -134.3, "range": "14.0 kJ/mol, 11% of their mean size", "signs": "agree"}, "entropy_at_298_K_J_mol_K": -169.9, "parting": ["Ru–F 1.88 Å, order 0.75", "H–N 1.02 Å, order 0.94"], "forming": ["Ru–N 2.14 Å, order 0.59", "H–F 2.05 Å, order 0.02"], "charge_on_the_first_reactants_atoms_e": -0.33}]}], "rates": {"°C": [100, 200, 300, 400], "log10_rate_constant_cm3_per_molecule_and_s": {"ωB97M-V": [-9.4, -9.5, -9.9, -10.4], "PW6B95-D3(BJ)": [-9.4, -9.5, -10.1, -10.6], "PBE0-D3(BJ)": [-9.4, -9.4, -9.7, -10.2], "r²SCAN-D4": [-9.4, -9.4, -9.4, -9.7], "CCSD(T)": [-9.4, -9.4, -9.4, -9.5], "range": [0.0, 0.1, 0.7, 1.1]}, "ωB97M-V_log10_chance_per_collision": [0.0, -0.1, -0.5, -1.1], "ωB97M-V_limited_at_300_°C_by": "a saddle", "ωB97M-V_tunnelling_factor_at_the_highest_saddle": [1.0, 1.0, 1.0, 1.0]}, "doubts": ["Some of these results are doubtful; see the notes after them."], "notes_on_the_results": {"doubts": ["Its highest saddle lies below the free reactants in electronic energy, where transition-state theory overstates the rate. No barrier was sought on the way into the complex before it."]}, "run_times": ["search over shapes, conformers and spins, with the learned potential OrbMol-v2, 4 runs (2 to 14 atoms): 12 to 111 s each on 4 vCPUs (AMD EPYC).", "ωB97X-D3(BJ) relaxations and vibrations, and single points in four functionals, in PySCF (6 atoms): 3,253 s on 16 vCPUs (AMD EPYC).", "ωB97X-D3(BJ) relaxations and vibrations, and single points in four functionals, in PySCF, 2 runs (2 to 10 atoms): 10 to 95 s each on 4 vCPUs (AMD EPYC).", "ωB97X-D3(BJ) relaxations and vibrations, and single points in four functionals, in PySCF (14 atoms): 2,815 s on 8 vCPUs (AMD EPYC).", "search for a reaction's path, with the learned potential OrbMol-v2, 2 runs (16 atoms): 251 to 440 s each on 16 vCPUs (AMD EPYC, Intel Xeon).", "ωB97X-D3(BJ) saddle search and vibrations, and single points in four functionals, in PySCF (16 atoms): 1,484 s on 8 vCPUs (AMD EPYC).", "ωB97X-D3(BJ) relaxation of a complex, its vibrations, and single points in four functionals, in PySCF, 2 runs (16 atoms): 1,753 to 2,778 s each on 8 vCPUs (AMD EPYC).", "CCSD(T) in a triple-zeta basis, and MP2 in that and a quadruple-zeta one, in PySCF, 2 runs (14 to 16 atoms): 3,093 to 3,995 s each on 32 vCPUs (AMD EPYC).", "CCSD(T) in a triple-zeta basis, and MP2 in that and a quadruple-zeta one, in PySCF (6 atoms): 455 s on 8 vCPUs (Intel Xeon).", "CCSD(T) in a triple-zeta basis, and MP2 in that and a quadruple-zeta one, in PySCF, 2 runs (2 to 10 atoms): 4 to 91 s each on 4 vCPUs (AMD EPYC)."]}